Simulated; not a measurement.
{"material": "amorphous Si₈₂Al₁₁Ti₇ oxide", "family": "silicate, aluminate and oxynitride glasses", "design": {"Al": 11, "Mg": 0, "Sr": 0, "La": 0, "Y": 0, "Sc": 0, "Ta": 0, "Ti": 7, "nitrogen": 0}, "nominal_atomic_percent": {"Si": 27.84, "Al": 3.73, "Ti": 2.38, "O": 66.04}, "method": "One small cell of this glass, which a learned potential quenched from the melt. r²SCAN in the DFT code relaxed the atoms without spin, in a cell whose volume the potential had set, and HSE06 was run on the result. A gap lies between a cell's highest filled and lowest empty levels at Γ, so tail and defect states count. The formation energy is from the elements' crystals and O₂ and N₂ molecules, with no correction. The quench is many orders of magnitude faster than any real melt's, and the glass has no hydrogen or pores, so a deposited film may be denser or lighter. This composition may crystallise or unmix when it is really melted.", "check_against_measurements": "None of these values has been checked against measurements.", "atoms_in_the_cell": {"Al": 4, "O": 54, "Si": 22, "Ti": 2}, "shows_crystalline_order": false, "formation_energy_ev_per_atom": -2.951, "r2scan_gap_ev": 2.385, "hse06_gap_ev": 3.695, "relaxation": {"converged": true, "steps": 14, "energy_change_ev": -0.221, "largest_force_left_ev_per_angstrom": 0.044}, "structure_from_the_learned_potential": {"cubic_cell_side_angstrom": 10.728, "positions_angstrom": {"Al": [[3.384, 3.541, 4.783], [7.116, 9.885, 0.607], [6.76, 10.05, 5.796], [3.587, 1.581, 9.7]], "O": [[6.134, 8.725, 4.871], [10.358, 3.898, 10.422], [9.127, 7.118, 1.907], [9.829, 5.431, 6.665], [7.638, 4.063, 5.635], [5.989, 6.14, 5.399], [10.449, 1.168, 10.114], [6.616, 0.704, 1.25], [6.151, 8.716, 1.439], [10.187, 3.513, 5.007], [0.191, 6.561, 8.762], [1.524, 7.39, 4.056], [4.448, 0.488, 2.831], [3.494, 9.028, 1.776], [8.768, 9.555, 0.965], [0.125, 8.112, 0.201], [9.841, 2.479, 8.255], [8.947, 5.658, 4.085], [8.458, 9.923, 6.173], [8.11, 2.689, 10.522], [1.375, 5.754, 0.254], [2.217, 9.956, 3.868], [10.47, 4.839, 2.128], [4.167, 0.149, 9.06], [4.814, 8.328, 8.873], [1.322, 4.346, 7.909], [2.392, 7.725, 9.629], [2.873, 2.854, 6.302], [1.713, 3.294, 1.153], [2.812, 2.617, 3.463], [1.545, 6.524, 6.506], [0.173, 9.23, 5.358], [6.545, 0.903, 4.899], [2.137, 0.708, 1.715], [5.826, 4.182, 10.217], [3.736, 3.23, 8.796], [4.069, 5.803, 8.953], [10.08, 0.953, 5.113], [3.771, 7.514, 5.454], [2.883, 5.171, 4.668], [5.245, 3.6, 4.997], [5.899, 2.755, 2.389], [6.668, 9.988, 9.671], [1.797, 1.788, 8.585], [7.834, 4.813, 1.753], [4.299, 1.901, 0.506], [5.774, 4.412, 7.513], [4.914, 7.133, 3.121], [10.717, 0.027, 7.481], [8.439, 2.38, 3.493], [4.406, 6.993, 0.492], [5.816, 10.167, 7.203], [0.014, 9.053, 2.679], [0.244, 2.041, 2.907]], "Si": [[5.234, 1.344, 1.694], [0.526, 5.712, 7.434], [9.089, 5.629, 2.464], [3.066, 10.381, 2.553], [2.358, 3.152, 7.749], [0.993, 7.068, 10.086], [3.941, 7.266, 9.684], [6.109, 4.652, 5.948], [0.955, 8.908, 3.978], [5.227, 7.439, 4.708], [9.937, 2.179, 4.109], [9.968, 10.364, 6.047], [2.442, 6.617, 5.157], [9.182, 4.712, 5.373], [0.172, 1.222, 8.525], [9.849, 8.502, 1.428], [9.592, 2.59, 9.907], [1.757, 2.182, 2.351], [4.925, 4.463, 8.899], [0.637, 4.455, 0.829], [5.405, 9.866, 8.701], [4.783, 7.986, 1.73]], "Ti": [[6.91, 3.561, 0.837], [6.734, 2.429, 4.159]]}}, "structure_relaxed_by_dft": {"cubic_cell_side_angstrom": 10.728, "positions_angstrom": {"Al": [[3.416, 3.558, 4.781], [7.104, 10.03, 0.569], [6.75, 10.093, 5.865], [3.56, 1.613, 9.74]], "O": [[6.202, 8.755, 4.918], [10.392, 3.858, 10.37], [8.973, 7.013, 1.779], [9.882, 5.492, 6.584], [7.651, 4.087, 5.685], [5.995, 6.17, 5.421], [10.541, 1.117, 10.058], [6.58, 0.992, 1.083], [6.017, 9.053, 1.487], [10.207, 3.514, 5.026], [0.21, 6.558, 8.745], [1.534, 7.369, 4.061], [4.421, 0.406, 2.787], [3.388, 8.976, 1.814], [8.721, 9.548, 0.97], [0.056, 8.062, 0.177], [9.928, 2.426, 8.192], [8.874, 5.582, 4.003], [8.445, 10.02, 6.274], [8.19, 2.542, 10.413], [1.356, 5.739, 0.256], [2.09, 9.957, 3.841], [10.426, 4.804, 2.085], [4.157, 0.167, 9.177], [4.814, 8.365, 8.882], [1.339, 4.357, 7.868], [2.417, 7.696, 9.692], [2.908, 2.86, 6.299], [1.696, 3.286, 1.164], [2.83, 2.614, 3.466], [1.619, 6.566, 6.527], [0.067, 9.153, 5.325], [6.528, 0.946, 4.92], [2.102, 0.709, 1.717], [5.886, 4.014, 10.213], [3.741, 3.253, 8.819], [4.166, 5.811, 9.061], [10.139, 0.936, 5.129], [3.805, 7.575, 5.427], [2.936, 5.194, 4.694], [5.267, 3.62, 5.054], [5.821, 2.73, 2.511], [6.686, 10.049, 9.635], [1.848, 1.799, 8.567], [7.828, 4.577, 1.671], [4.185, 1.967, 0.577], [5.777, 4.448, 7.541], [5.003, 7.227, 3.124], [0.08, 10.693, 7.455], [8.441, 2.357, 3.575], [4.527, 7.083, 0.518], [5.713, 10.249, 7.204], [10.643, 8.895, 2.675], [0.249, 2.061, 2.927]], "Si": [[5.144, 1.393, 1.739], [0.563, 5.745, 7.402], [9.006, 5.527, 2.376], [2.991, 10.347, 2.552], [2.394, 3.17, 7.738], [0.994, 7.051, 10.09], [3.99, 7.301, 9.735], [6.117, 4.691, 5.977], [0.885, 8.847, 3.961], [5.273, 7.497, 4.716], [9.958, 2.169, 4.146], [9.972, 10.343, 6.048], [2.495, 6.652, 5.157], [9.189, 4.719, 5.34], [0.248, 1.17, 8.47], [9.75, 8.422, 1.395], [9.68, 2.532, 9.835], [1.761, 2.179, 2.361], [4.975, 4.45, 8.951], [0.62, 4.434, 0.812], [5.381, 9.909, 8.718], [4.792, 8.1, 1.76]], "Ti": [[6.956, 3.25, 0.789], [6.741, 2.464, 4.213]]}}, "run_times": ["a learned potential's quench at 7 K/ps in LAMMPS, 4 melts to a run, 4 runs (398 to 400 atoms): 2,998 to 4,522 s each on 4 vCPUs (AMD EPYC, Intel Xeon).", "a learned potential's quench of 6 small cells in LAMMPS (80 atoms): 179 s on 4 vCPUs (AMD EPYC).", "r²SCAN relaxation, 6 runs (80 to 82 atoms): 19 to 108 s each on 16 vCPUs (AMD EPYC, Intel Xeon).", "r²SCAN single point, 6 runs (80 to 82 atoms): 6 to 14 s each on 16 vCPUs (AMD EPYC, Intel Xeon).", "HSE06 single point, 6 runs (80 to 82 atoms): 23 to 38 s each on 16 vCPUs (Intel Xeon)."]}